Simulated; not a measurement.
{"material": "amorphous As₃₃Ge₉Si₉S₃₉.₇Se₉.₃", "family": "chalcogenide glasses", "design": {"Ge": 9, "As": 33, "Sb": 0, "Si": 9, "Ga": 0, "chalcogens": {"S": 81, "Se": 19}}, "nominal_atomic_percent": {"As": 33, "Ge": 9, "Si": 9, "S": 39.69, "Se": 9.31}, "method": "One small cell of this glass, which a learned potential quenched from the melt. r²SCAN-D3 in the DFT code relaxed the atoms without spin, in a cell whose volume the potential had set, and HSE06 was run on the result. A gap lies between a cell's highest filled and lowest empty levels at Γ. The gap without tail states leaves about four orbitals per hundred atoms out of each band. The formation energy is from the elements' crystals, with no correction. The quench is many orders of magnitude faster than any real melt's, and the glass has no hydrogen or pores, so a deposited film may be denser or lighter. This composition may crystallise or unmix when it is really melted. In tests r²SCAN-D3 lowered the potential's resting cells by 20 to 75 meV/atom, so the potential's structures are approximate.", "check_against_measurements": "None of these values has been checked against measurements.", "atoms_in_the_cell": {"As": 26, "Ge": 7, "S": 31, "Se": 7, "Si": 7}, "shows_crystalline_order": false, "formation_energy_ev_per_atom": -0.206, "r2scan_gap_ev": 0.516, "r2scan_gap_without_tail_states_ev": 1.773, "hse06_gap_ev": 0.748, "hse06_gap_without_tail_states_ev": 2.275, "relaxation": {"converged": true, "steps": 21, "energy_change_ev": -1.948, "largest_force_left_ev_per_angstrom": 0.047}, "structure_from_the_learned_potential": {"cubic_cell_side_angstrom": 13.127, "positions_angstrom": {"As": [[5.844, 2.186, 2.982], [11.972, 7.972, 12.453], [5.385, 12.307, 4.279], [0.767, 7.706, 2.497], [6.387, 9.982, 4.28], [1.324, 10.798, 6.479], [8.457, 7.01, 5.513], [6.559, 5.355, 2.881], [7.89, 10.084, 8.217], [7.345, 3.459, 1.417], [11.81, 3.676, 10.822], [10.273, 9.794, 7.488], [6.654, 3.762, 4.762], [1.719, 12.85, 9.277], [8.971, 11.701, 6.638], [8.613, 6.697, 3.052], [10.128, 5.461, 4.525], [10.231, 4.861, 12.421], [10.106, 8.81, 5.237], [8.734, 10.719, 4.373], [5.554, 5.864, 9.675], [10.097, 2.94, 9.145], [9.077, 3.196, 4.579], [0.929, 10.464, 8.906], [1.921, 4.161, 4.271], [3.605, 9.813, 6.849]], "Ge": [[3.555, 4.667, 7.217], [11.729, 5.913, 9.906], [10.943, 12.04, 12.698], [4.123, 12.1, 7.516], [0.043, 10.751, 1.833], [2.583, 6.484, 4.869], [6.293, 9.994, 1.813]], "S": [[11.017, 11.21, 1.626], [11.837, 6.014, 0.479], [7.097, 0.342, 3.364], [3.208, 1.049, 12.921], [3.69, 4.44, 1.117], [6.585, 8.735, 7.208], [0.87, 7.447, 5.967], [9.745, 0.798, 12.906], [2.105, 12.975, 6.809], [6.549, 7.9, 0.951], [3.927, 12.6, 9.667], [2.532, 4.131, 11.29], [6.029, 4.975, 11.678], [11.462, 5.992, 7.702], [5.117, 3.939, 8.631], [1.336, 12.54, 2.209], [7.152, 12.734, 10.782], [0.558, 2.6, 0.775], [3.203, 3.024, 5.759], [0.145, 9.539, 3.677], [4.39, 6.465, 6.183], [13.085, 4.11, 5.429], [1.659, 5.1, 8.396], [0.147, 7.279, 10.697], [2.967, 7.702, 3.046], [8.29, 2.824, 10.526], [7.793, 11.354, 0.796], [3.525, 7.392, 12.1], [9.329, 2.969, 2.356], [6.314, 9.462, 11.033], [9.748, 6.429, 10.853]], "Se": [[0.04, 12.542, 11.926], [2.916, 9.125, 9.047], [0.932, 9.067, 0.328], [10.494, 0.565, 9.321], [4.24, 10.418, 0.707], [5.937, 13.115, 6.482], [9.872, 10.468, 11.232]], "Si": [[5.156, 8.667, 12.676], [7.704, 10.934, 11.841], [8.908, 0.828, 10.957], [0.258, 5.637, 6.885], [2.501, 3.048, 13.12], [1.198, 0.576, 0.414], [4.03, 5.294, 12.29]]}}, "structure_relaxed_by_dft": {"cubic_cell_side_angstrom": 13.127, "positions_angstrom": {"As": [[6.013, 1.914, 3.261], [11.455, 7.512, 12.493], [5.363, 11.969, 4.352], [0.747, 7.871, 2.552], [6.364, 9.712, 4.871], [0.464, 11.296, 6.538], [8.335, 6.655, 5.735], [6.666, 4.907, 3.067], [8.078, 10.98, 7.864], [7.559, 3.049, 1.659], [11.781, 3.422, 10.72], [10.247, 9.896, 7.39], [6.903, 3.429, 5.023], [1.069, 0.25, 9.203], [9.357, 11.785, 5.959], [8.527, 6.458, 3.285], [10.102, 5.276, 4.724], [10.091, 4.455, 12.288], [9.966, 8.476, 5.389], [8.668, 10.181, 4.206], [6.44, 5.662, 9.607], [10.011, 2.825, 8.995], [9.291, 2.94, 4.842], [0.222, 10.946, 9.011], [2.029, 4.093, 4.347], [2.751, 10.186, 6.779]], "Ge": [[3.761, 4.768, 7.303], [11.812, 5.716, 9.923], [11.216, 12.154, 12.674], [3.482, 12.449, 7.4], [0.214, 10.931, 1.939], [2.609, 6.506, 4.837], [5.983, 10.289, 1.719]], "S": [[11.239, 11.574, 1.684], [11.487, 5.576, 0.572], [7.142, 13.118, 3.585], [3.408, 1.177, 12.969], [3.754, 4.6, 1.061], [6.476, 9.594, 7.112], [0.774, 7.389, 5.798], [10.045, 0.912, 12.627], [1.35, 0.318, 6.78], [6.1, 7.988, 1.181], [3.291, 13.093, 9.518], [2.69, 4.198, 11.202], [6.197, 4.906, 11.755], [11.526, 6.028, 7.731], [5.372, 3.97, 8.57], [1.564, 12.685, 2.33], [7.234, 12.528, 10.963], [0.679, 2.659, 0.708], [3.496, 3.166, 5.752], [0.118, 9.702, 3.774], [4.36, 6.629, 6.194], [0.057, 3.997, 5.458], [1.731, 5.152, 8.351], [13.086, 7.227, 10.947], [2.967, 7.77, 3.047], [8.186, 2.576, 10.338], [8.114, 10.882, 0.845], [3.766, 7.44, 11.695], [9.512, 2.526, 2.617], [6.994, 9.03, 11.023], [9.798, 6.379, 10.927]], "Se": [[0.439, 12.441, 12.037], [2.206, 9.59, 9.036], [0.983, 9.2, 0.513], [10.412, 0.403, 9.055], [4.489, 10.721, 12.915], [5.457, 0.107, 6.517], [10.254, 10.55, 11.185]], "Si": [[5.368, 8.695, 12.481], [7.995, 10.722, 11.917], [8.936, 0.641, 10.804], [0.311, 5.593, 6.851], [2.626, 3.189, 13.06], [1.459, 0.677, 0.522], [4.2, 5.4, 12.194]]}}, "run_times": ["a learned potential's quench at 0.5 K/ps in LAMMPS, 4 melts to a run, 4 runs (399 to 401 atoms): 6,368 to 6,732 s each on 4 vCPUs (AMD EPYC).", "a learned potential's quench of 6 small cells in LAMMPS (78 atoms): 198 s on 4 vCPUs (AMD EPYC).", "r²SCAN-D3 relaxation, 6 runs (78 to 80 atoms): 105 to 546 s each on 16 vCPUs (AMD EPYC).", "r²SCAN-D3 single point, 6 runs (78 to 80 atoms): 7 to 18 s each on 16 vCPUs (AMD EPYC, Intel Xeon).", "HSE06 single point, 6 runs (78 to 80 atoms): 19 to 57 s each on 16 vCPUs (AMD EPYC, Intel Xeon)."]}